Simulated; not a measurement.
{"formula": "B4TeO8", "space_group": "C2/c", "property": "elastic stiffness", "method": {"name": "r²SCAN, from the stresses under strains of about 1% with the atoms relaxed, at 0 K", "program": "dft", "known_error": "In our tests of r²SCAN on semiconductors and insulators without moments, the bulk modulus was typically 6% from the measured one (167 crystals), and the shear modulus 4%, mostly too high (57)."}, "notes": ["The constants are the independent ones, in Voigt's notation, with x along a and y in the plane of a and b.", "The first three moduli are a polycrystal's, as Hill's means of Reuss's and Voigt's bounds, and they give the sound speeds and the Debye temperature. The hydrostatic bulk modulus is a single crystal's, in the limit of zero pressure. The minimum conductivity is Cahill's estimate of what vibrations alone would carry in the same solid fully disordered, at high temperature, and isn't the crystal's.", "An elastically stable crystal can still have unstable vibrations.", "The values leave out spin–orbit coupling.", "The remaining notes are on the crystal's structure and ground state.", "The gap in r²SCAN is typically 20 to 30% too narrow, by our tests."], "structure": {"cell": {"a": 15.735, "b": 4.236, "c": 7.444, "beta": 114.77}, "sites": [["B", "8f", 0.1409, 0.1788, 0.492], ["B", "8f", 0.1958, 0.3037, 0.1996], ["Te", "4e", 0, 0.5466, 0.25], ["O", "8f", 0.0487, 0.2698, 0.4795], ["O", "8f", 0.1315, 0.3076, 0.2986], ["O", "8f", 0.1583, 0.1475, 0.0151], ["O", "8f", 0.2158, 0.3544, 0.6646]], "relaxed_in": "r²SCAN", "starting_structure": "a guess, made by putting other elements into another crystal's structure, and relaxing or resizing it with learned potentials"}, "values": {"bulk_modulus_GPa": 138, "shear_modulus_GPa": 110, "young_modulus_GPa": 260, "poisson_ratio": 0.19, "elastically_stable": true, "elastic_constants_GPa": {"C11": 303, "C12": 57.9, "C13": 84.1, "C22": 359, "C23": 43.7, "C33": 237, "C44": 99.2, "C55": 135, "C66": 92.0, "C15": 14.5, "C25": 3.9, "C35": 38.1, "C46": 7.3}, "density_g_per_cm3": 4.41, "hydrostatic_bulk_modulus_GPa": 135, "bulk_modulus_bounds_GPa": [135, 141], "shear_modulus_bounds_GPa": [106, 113], "universal_anisotropy_index": 0.35, "bulk_over_shear_modulus": 1.26, "young_moduli_along_x_y_z_GPa": [268, 344, 203], "linear_compressibilities_along_x_y_z_per_TPa": [2.05, 2.07, 3.31], "longitudinal_sound_speed_km_per_s": 8.03, "transverse_sound_speed_km_per_s": 4.99, "mean_sound_speed_km_per_s": 5.5, "debye_temperature_K": 797, "minimum_lattice_thermal_conductivity_W_per_m_K": 2.4}, "ground_state": {"method": "r²SCAN", "program": "dft", "energy_above_hull_meV_per_atom": 11, "magnetic_order": "none"}, "run_times": {"this_property": ["r²SCAN relaxation in a fixed cell for the elastic constants, 9 runs (26 atoms, 80 k-points): from 8 s (1 step) to 27 s (7 steps) on 16 vCPUs (AMD EPYC), summing to 2.5 min."]}}